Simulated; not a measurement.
{"formula": "V12FeCo3", "space_group": "Pmmm", "property": "orbital make-up of the electronic states", "method": {"name": "r²SCAN, with Löwdin's projections of the states", "program": "our DFT code", "known_error": "In our tests on 61 crystals, our DFT code and VASP agreed within 0.05 eV on a centre and 1 point on a share nine times in ten, but another choice of orbitals often changes a share by 10 to 60% of itself, and typically moves a centre by 0.1 eV, or by 0.3 for an early metal's d and 0.7 for a metal's p."}, "notes": ["Our DFT code projects the states on free atoms' orbitals, made orthogonal by Löwdin's method, and our own script averages over energy, so counts and shares are approximate.", "A shell's centre is the mean energy of the middle 80% of its filled states, over all its element's atoms, and its marks are the means around their 10% and 90% points. Its count includes its share of the bonds, so a formally empty shell has one too.", "Energies are from the Fermi level, and states are counted down to −12 eV, or −17 for V 3d. A shell may have gaps between its marks, so its centre is a mean and needn't be a level. Weight in a distant band can pull a mark far out, and the centre too.", "Densities of states are of both spins, and are converged to about 5%, except beside narrow peaks and in dips. Those at the Fermi level are averaged over about 0.1 eV, so beside a steep edge they take in its tail.", "The rest of the states lies in shells that aren't named, such as most elements' outer s, or in no orbital, as between the atoms. Most metals' empty p shells aren't projected on, so their neighbours' counts and shares take in part of that weight.", "The remaining notes are on the crystal's structure and ground state.", "r²SCAN can give a metal moments that are too large, or that the real one lacks, and can choose the wrong order."], "values": {"filled_shells": {"V 3d": {"electrons_per_atom": 4.0, "centre_eV": -1.87, "lower_mark_eV": -3.7, "upper_mark_eV": -0.5}, "Fe 3d": {"electrons_per_atom": 6.8, "centre_eV": -2.24, "lower_mark_eV": -3.6, "upper_mark_eV": -0.7}, "Co 3d": {"electrons_per_atom": 7.8, "centre_eV": -2.29, "lower_mark_eV": -3.5, "upper_mark_eV": -1.0}}, "states_at_the_fermi_level_per_eV_per_atom": 0.52, "mean_states_per_eV_per_atom_in_ranges_from_the_fermi_level": {"−1.5 to 0 eV": 1.28, "−0.3 to 0 eV": 0.74, "0 to 0.3 eV": 0.61, "0 to 1.5 eV": 1.08}, "shares_at_the_fermi_level_percent": {"V 3d": 69, "Co 3d": 16, "Fe 3d": 5, "the rest": 10}, "states_at_the_fermi_level_per_eV_per_atom_of_its_element": {"V 3d": 0.48, "Fe 3d": 0.45, "Co 3d": 0.45}}, "structure": {"cell": {"a": 4.618, "b": 4.619, "c": 9.235}, "sites": [["V", "2i", 0.2506, 0, 0], ["V", "2j", 0.2501, 0, 0.5], ["V", "2r", 0, 0.5, 0.1254], ["V", "2r", 0, 0.5, 0.3756], ["V", "4v", 0.5, 0.2504, 0.2494], ["Fe", "1f", 0.5, 0.5, 0], ["Co", "1h", 0.5, 0.5, 0.5], ["Co", "2q", 0, 0, 0.2509]], "relaxed_in": "r²SCAN", "starting_structure": "a guess, made by putting other elements into another crystal's structure, and relaxing or resizing it with learned potentials"}, "ground_state": {"method": "r²SCAN", "program": "our DFT code", "energy_above_hull_meV_per_atom": 0, "magnetic_order": "antiferromagnetic"}, "notes_on_the_results": {"notes": ["Within 1.5 eV of the Fermi level the density of states, per eV and atom and averaged over about 0.1 eV, is highest (2.17) at the lower end of that range. Within 1.5 eV of the Fermi level it is lowest (0.51) at +0.05 eV."]}, "run_times": {"this_property": ["Our DFT code, r²SCAN single point with density of states (32 atoms, 144 k-points, 700-point k-mesh for the density of states, spin-polarised): 3.5 min on 16 vCPUs (AMD EPYC)."]}}